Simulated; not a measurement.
{"series": "Pairs of F on a site of O with a defect between the sites in monoclinic HfO2, at the charge 0", "what_changes": "the partner", "about": "These values are gathered from the members' own records, and the series may have further members that aren't given here. A pair of members is compared in the methods that have both. The methods disagree on it if two put it in opposite orders, each by more than any stated margin, and it's otherwise too close to tell if one is within that margin. Signs are counted likewise. A percentage is null where the mean size is within the margin. Agreement between methods doesn't show that they're right.", "quantities": [{"quantity": "the relaxation volume, in Å³", "methods_and_checks": ["Plane-wave PAW DFT, from supercells' stresses, with each method on its own lattice. Against measurements, and as a share of their mean size, HSE06 missed the volumes of 12 dopants in Si, Ge, GaAs and diamond by 20% on average, the pressure shifts of 16 levels in Si, Ge, GaAs and InP by 19%, and the traceless dipoles of 6 defects in Si and diamond by 26%, with every clear sign right. Most of those levels' shifts are largely the band's own. No other host was checked, and so no oxide or nitride."], "members": [{"member": "an interstitial F", "HSE06": 0.7, "DD-r²SCAN": 0.6, "r²SCAN": 1.0}, {"member": "an interstitial H", "HSE06": 1.3, "DD-r²SCAN": 1.3, "r²SCAN": 1.5}, {"member": "an interstitial N", "HSE06": 6.1, "DD-r²SCAN": 7.1, "r²SCAN": 7.3}], "agreement": {"margin": 0.7, "all methods": {"on_each_member's_sign": {"agree": 2, "disagree": 0, "too_close_to_tell": 1}, "on_each_pair's_order": {"agree": 2, "disagree": 0, "too_close_to_tell": 1}}, "DD-r²SCAN against HSE06": {"on_each_member's_sign": {"agree": 2, "disagree": 0, "too_close_to_tell": 1}, "on_each_pair's_order": {"agree": 2, "disagree": 0, "too_close_to_tell": 1}, "mean_difference": 0.3, "mean_absolute_difference_as_percent_of_the_mean_size": 13.6, "mean_absolute_difference_in_changes_between_members_as_percent_of_their_mean_size": 20.4}, "r²SCAN against HSE06": {"on_each_member's_sign": {"agree": 2, "disagree": 0, "too_close_to_tell": 1}, "on_each_pair's_order": {"agree": 2, "disagree": 0, "too_close_to_tell": 1}, "mean_difference": 0.567, "mean_absolute_difference_as_percent_of_the_mean_size": 21.0, "mean_absolute_difference_in_changes_between_members_as_percent_of_their_mean_size": 18.5}}}]}